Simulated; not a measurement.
{"formula": "Ba5Ga2N4", "space_group": "Cmce", "property": "magnetic ground state among collinear orders", "method": {"name": "r²SCAN+rVV10", "program": "dft", "known_error": "On metals with no moment on V to Ni or in an f shell in our tests, it told rightly whether a magnet has a net moment or is an antiferromagnet in 4 of 7, gave moments to 7 of 18 that have no magnetic order, and made weak magnets' moments several times too large. Its competing phases and elements may have used any of our builds. Put on one zero, their energies agreed within 0.13 meV per atom in nine of ten, but about one magnetic run in fifty ended in another state."}, "notes": ["The moments are spins alone, and a site's is that within a sphere whose radius is about 0.4 of its atom's shortest bond.", "A label such as Ba2 counts that element's sites, in the structure's order."], "caution": "Some of these results are doubtful; see the notes after them.", "structure": {"cell": {"a": 5.553, "b": 12.084, "c": 16.197}, "sites": [["Ba", "4a", 0, 0, 0], ["Ba", "8f", 0, 0.1033, 0.3263], ["Ba", "8f", 0, 0.2288, 0.5881], ["Ga", "8f", 0, 0.0972, 0.8165], ["N", "8f", 0, 0.0609, 0.1618], ["N", "8f", 0, 0.1925, 0.9121]], "relaxed_in": "r²SCAN+rVV10", "starting_structure": "a guess, made by putting other elements into another crystal's structure, and relaxing or resizing it with learned potentials"}, "values": {"magnetic_order": "antiferromagnetic", "kind_of_order_is_decided_in_this_method": true, "net_moment_μB_per_formula_unit": 0.0, "site_moments_μB": {"Ba2": [0.01, -0.01], "Ba3": [0.01, -0.01], "N1": [0.01, -0.01, 0.0]}, "list_of_orders": [{"order": "an opposed order", "energy_meV_per_magnetic_atom": -7.2}, {"order": "the ground state's order (spins opposed in half of the Ba2–Ba3 pairs at 3.70 Å, all of the Ba2–Ba2 pairs at 5.57 Å and all of the Ba3–Ba3 pairs at 5.57 Å)", "energy_meV_per_magnetic_atom": -1.7}, {"order": "parallel spins", "energy_meV_per_magnetic_atom": 0}]}, "ground_state": {"method": "r²SCAN+rVV10", "program": "dft", "energy_above_hull_meV_per_atom": 73}, "notes_on_the_results": {"notes": ["By their coarse meshes of k-points, the list's energies can be several meV off.", "Spins are opposed in half of the Ba2–Ba3 pairs at 3.71 Å and in half of the Ba2–Ba2 pairs at 3.72 Å. Each spin is spread over several atoms or lies between them. The spin density's absolute value adds up to 0.81 μB per formula unit, and the moments within atomic spheres, without their signs, to 0.08. The state that counts as parallel spins has a net moment of 0.68 μB per formula unit. DFT often gives a metal weak moments that the real one lacks, so this one's may not be real.", "This is the lowest state found from 17 collinear starts. The list's distances and energies, per magnetic atom, are from rougher runs with fewer k-points, on the structure relaxed from parallel spins. With the two compared states relaxed and with the full k-points, this state lies 9.2 meV per magnetic atom below parallel spins. Most of the moment lies outside the spheres of the atoms that count as magnetic, so these energies aren't couplings between those atoms' spins. The list leaves out the starts that lost their opposed spins, or that were compared only on other k-points, and some higher states. With the full k-points, the start that is lowest in the list ends 0.1 meV per magnetic atom above this order, before either is relaxed. The atoms that count as magnetic here are 4/5 of the Ba.", "The ground state's bands, in r²SCAN+rVV10, touch or overlap only slightly, and that functional can close a real gap.", "Another opposed order of its spins, which wasn't relaxed, may lie as low, and would have somewhat different moments and bands."]}}